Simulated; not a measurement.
{"formula": "Ca8P5Br", "space_group": "I-4", "property": "Bader charges", "method": {"name": "r²SCAN, with Bader's analysis of the density", "program": "our DFT code", "known_error": "In our tests on over 100 crystals, our DFT code's and VASP's mean charges of an element differed by 0.01 e in the median, and by about 0.3 e at most, in perchlorates, where our DFT code's match a calculation with all the electrons."}, "notes": ["A Bader charge is not an oxidation state: in a salt it's usually smaller, and in an alloy it also counts how the atoms share the space.", "Our own script averages the atoms' charges, and gives any maximum of the density on a bond between two like atoms of a non-metal or metalloid to those atoms.", "The remaining notes are on the crystal's structure and ground state.", "The gap in r²SCAN is typically 20 to 30% too narrow, by our tests."], "structure": {"cell": {"a": 8.803, "c": 8.749}, "sites": [["Ca", "8g", 0.0691, 0.3081, 0.9292], ["Ca", "8g", 0.0736, 0.1671, 0.3085], ["P", "2a", 0, 0, 0], ["P", "8g", 0.1341, 0.248, 0.6194], ["Br", "2c", 0, 0.5, 0.25]], "relaxed_in": "r²SCAN", "starting_structure": "a guess, made by putting other elements into another crystal's structure, and relaxing or resizing it with learned potentials"}, "values": {"mean_charges_e": {"Ca": 1.41, "P": -2.07, "Br": -0.92}, "mean_basin_volumes_Å3": {"Ca": 14.4, "P": 37.9, "Br": 34.6}}, "ground_state": {"method": "r²SCAN", "program": "our DFT code", "energy_above_hull_meV_per_atom": 0, "magnetic_order": "none"}, "run_times": {"this_property": ["Our DFT code, r²SCAN single point with Bader charges (14 atoms, 108 k-points): 26 s on 4 vCPUs (Intel Xeon)."]}}